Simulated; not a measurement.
{"formula": "KBa2P5", "space_group": "Cmc2_1", "property": "effective masses", "method": {"name": "r²SCAN+rVV10 without spin–orbit coupling or phonons, as the bare bands' conductivity masses, averaged over each edge's carriers at 300 K", "program": "The DFT code and BoltzTraP2 26.3.1", "known_error": "In our tests against HSE06 with spin–orbit coupling, r²SCAN's mean masses were 8% off for the electrons of 12 semiconductors and 13% off for the holes of nine, which were mostly too light."}, "notes": ["A carrier's mass is the harmonic mean over directions.", "The distance to the next band is the least at one k-point, among the states within 0.1 eV of the edge.", "Coordinates of k are in the reciprocal axes of the conventional cell."], "caution": "The crystal's structure or ground state is in some doubt; see the notes after the results.", "values": {"electron_mass_mₑ": 0.72, "electron_masses_by_direction_mₑ": {"along a": 0.41, "along b": 1.0, "along c": 1.3}, "electron_density_of_states_mass_mₑ": 1.2, "effective_density_of_conduction_states_at_300_K_per_cm3": 3.4e+19, "conduction_bottom_at": "near k = (0.63, 0, 0)", "distance_to_the_next_conduction_band_eV": 0.22, "hole_mass_mₑ": 0.76, "hole_masses_by_direction_mₑ": {"along a": 0.52, "along b": 0.55, "along c": 4.2}, "hole_density_of_states_mass_mₑ": 1.1, "effective_density_of_valence_states_at_300_K_per_cm3": 3.1e+19, "valence_top_at": "Γ", "distance_to_the_next_valence_band_eV": 0.0}, "structure": {"cell": {"a": 7.384, "b": 10.249, "c": 11.395}, "sites": [["K", "4a", 0, 0.2434, 0], ["Ba", "4a", 0, 0.1409, 0.3757], ["Ba", "4a", 0, 0.4077, 0.6677], ["P", "4a", 0, 0.0667, 0.6593], ["P", "8b", 0.1548, 0.4395, 0.3992], ["P", "8b", 0.2448, 0.1576, 0.7356]], "relaxed_in": "r²SCAN+rVV10", "starting_structure": "a guess, made by putting other elements into another crystal's structure, and relaxing or resizing it with learned potentials"}, "ground_state": {"method": "r²SCAN+rVV10", "program": "dft", "energy_above_hull_meV_per_atom": 7, "magnetic_order": "none"}, "notes_on_the_results": {"notes": ["The remaining notes are on the crystal's structure and ground state.", "At its size, the gap in r²SCAN+rVV10 is typically 20 to 40% too narrow, by our tests, and can be under half the real one."]}, "run_times": {"this_property": ["r²SCAN+rVV10 single point with band energies, 6 runs (16 atoms, 48 k-points): from 16 s (bands at 32 k-points) to 48 s (bands at 320 k-points) on 16 vCPUs (Intel Xeon), summing to 3.6 min.", "BoltzTraP2, band interpolation and Boltzmann transport (16 atoms, 4 bands, 568 irreducible k-points): 13 s on 4 vCPUs (AMD EPYC).", "Together these used 59 vCPU-minutes."]}}